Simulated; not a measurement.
{"formula": "Ba4HfIr3O12", "space_group": "R-3m", "property": "orbital make-up of the electronic states", "method": {"name": "r²SCAN, with Löwdin's projections of the states", "program": "our DFT code", "known_error": "In our tests on 61 crystals, our DFT code and VASP agreed within 0.05 eV on a centre and 1 point on a share nine times in ten, but another choice of orbitals often changes a share by 10 to 60% of itself, and typically moves a centre by 0.1 eV, or by 0.3 for an early metal's d and 0.7 for a metal's p."}, "notes": ["Our DFT code projects the states on free atoms' orbitals, made orthogonal by Löwdin's method, and our own script averages over energy, so counts and shares are approximate.", "A shell's centre is the mean energy of the middle 80% of its filled states, over all its element's atoms, and its marks are the means around their 10% and 90% points. Its count includes its share of the bonds, so a formally empty shell has one too.", "What a shell has below the lowest energy that is counted, as in the 2s bands of N, O and F, is left out, so its count can be short.", "Energies are from the Fermi level, and states are counted down to −12 eV, or −17 for Ba 5p. A shell may have gaps between its marks, so its centre is a mean and needn't be a level. Weight in a distant band can pull a mark far out, and the centre too.", "Densities of states are of both spins, and are converged to about 5%, except beside narrow peaks and in dips. Those at the Fermi level are averaged over about 0.1 eV, so beside a steep edge they take in its tail.", "The rest of the states lies in shells that aren't named, such as most elements' outer s, or in no orbital, as between the atoms. Most metals' empty p shells aren't projected on, so their neighbours' counts and shares take in part of that weight.", "The empty d shell of Ba is projected on for the shares, and not for the counts.", "The d shell of Ba is wide enough to take in part of the neighbours' states, so its weight at the Fermi level can be too high.", "These states are calculated without spin–orbit coupling, which would split Ba 5p, Hf 5d and Ir 5d.", "The remaining notes are on the crystal's structure and ground state.", "Without a U, r²SCAN can turn an insulating oxide or halide with moments into a metal.", "r²SCAN can give a metal moments that are too large, or that the real one lacks, and can choose the wrong order."], "structure": {"cell": {"a": 5.809, "c": 28.84}, "sites": [["Ba", "6c", 0, 0, 0.1285], ["Ba", "6c", 0, 0, 0.2867], ["Hf", "3a", 0, 0, 0], ["Ir", "3b", 0, 0, 0.5], ["Ir", "6c", 0, 0, 0.4128], ["O", "18h", 0.1586, 0.8414, 0.4569], ["O", "18h", 0.1644, 0.8356, 0.626]], "relaxed_in": "r²SCAN", "starting_structure": "a guess, made by putting other elements into another crystal's structure, and relaxing or resizing it with learned potentials"}, "values": {"filled_shells": {"Ba 5p": {"electrons_per_atom": 5.9, "centre_eV": -12.16, "lower_mark_eV": -12.5, "upper_mark_eV": -11.0}, "Hf 5d": {"electrons_per_atom": 1.8, "centre_eV": -4.43, "lower_mark_eV": -6.7, "upper_mark_eV": -1.7}, "Ir 5d": {"electrons_per_atom": 6.7, "centre_eV": -3.89, "lower_mark_eV": -7.0, "upper_mark_eV": -0.3}, "O 2p": {"electrons_per_atom": 5.0, "centre_eV": -3.91, "lower_mark_eV": -6.5, "upper_mark_eV": -1.5}}, "states_at_the_fermi_level_per_eV_per_atom": 0.32, "mean_states_per_eV_per_atom_in_ranges_from_the_fermi_level": {"−1.5 to 0 eV": 0.43, "−0.3 to 0 eV": 0.57, "0 to 0.3 eV": 0.17, "0 to 1.5 eV": 0.1}, "shares_at_the_fermi_level_percent": {"Ir 5d": 50, "O 2p": 46, "Ba 5d": 2, "the rest": 2}, "states_at_the_fermi_level_per_eV_per_atom_of_its_element": {"Ba 5d": 0.036, "Hf 5d": 0.01, "Ir 5d": 1.07, "O 2p": 0.25}}, "ground_state": {"method": "r²SCAN", "program": "our DFT code", "energy_above_hull_meV_per_atom": 0, "magnetic_order": "ferromagnetic", "kind_of_order_is_decided_in_this_method": false}, "notes_on_the_results": {"notes": ["Within 1.5 eV of the Fermi level the density of states, per eV and atom and averaged over about 0.1 eV, is highest (0.69) at −0.30 eV. It stays above half of that from −1.23 to −0.03 eV. Within 1.5 eV of the Fermi level it is lowest (0.000) at the upper end of that range.", "The remaining notes are on the crystal's structure and ground state.", "The ground state's Fermi level lies about 0.2 eV below a gap of about 0.3 eV, with 1 hole between them for every 20 atoms."]}, "run_times": {"this_property": ["Our DFT code, r²SCAN single point with density of states, 2 runs (20 atoms, 7×7×7 k-mesh, 13×13×13 k-mesh for the density of states, spin-polarised): 76 s to 1.9 min each on 16 vCPUs (AMD EPYC).", "Of these, the runs added for the analysis of the shells (methods run: r²SCAN) used 30 vCPU-minutes.", "Of these, the runs added for the analysis of the Fermi level (methods run: r²SCAN) used 20 vCPU-minutes.", "A calculation may also rest on runs that weren't added for it."]}}